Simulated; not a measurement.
{"formula": "FrLaZnSe3", "space_group": "Cmcm", "property": "effective masses", "method": {"name": "r²SCAN+rVV10 without spin–orbit coupling or phonons, as the bare bands' conductivity masses, averaged over each edge's carriers at 300 K", "program": "The DFT code and BoltzTraP2 26.3.1", "known_error": "In our tests against HSE06 with spin–orbit coupling, r²SCAN's mean masses were 8% off for the electrons of 12 semiconductors and 13% off for the holes of nine, which were mostly too light."}, "notes": ["A carrier's mass is the harmonic mean over directions.", "The distance to the next band is the least at one k-point, among the states within 0.1 eV of the edge.", "Spin–orbit coupling on its heavy atoms can change the masses markedly.", "The remaining notes are on the crystal's structure and ground state.", "Nearly all the compounds of Fr from which the hull is built are copies of like elements' compounds, so a missing competing phase is likelier than usual.", "The gap in r²SCAN+rVV10 is typically 20 to 30% too narrow, by our tests.", "With spin–orbit coupling a gap in r²SCAN+rVV10 is usually too narrow, so it needn't be nearer the real one than the gap without."], "structure": {"cell": {"a": 4.314, "b": 16.018, "c": 11.452}, "sites": [["Fr", "4c", 0, 0.2609, 0.25], ["La", "4a", 0, 0, 0], ["Zn", "4c", 0, 0.5413, 0.25], ["Se", "4c", 0, 0.9485, 0.25], ["Se", "8f", 0, 0.3796, 0.5688]], "relaxed_in": "r²SCAN+rVV10", "starting_structure": "a guess, made by putting other elements into another crystal's structure, with its cell estimated from like compounds, by learned potentials and a fit to DFT's volumes"}, "values": {"electron_mass_mₑ": 0.34, "electron_masses_by_direction_mₑ": {"along a": 0.25, "along c": 0.33, "along b": 0.56}, "electron_density_of_states_mass_mₑ": 0.33, "effective_density_of_conduction_states_at_300_K_per_cm3": 4.8e+18, "conduction_bottom_at": "Γ", "distance_to_the_next_conduction_band_eV": 0.48, "hole_mass_mₑ": 1.2, "hole_masses_by_direction_mₑ": {"along a": 0.47, "along b": 5.0, "along c": 11}, "hole_density_of_states_mass_mₑ": 2.5, "effective_density_of_valence_states_at_300_K_per_cm3": 9.9e+19, "valence_top_at": "Γ", "distance_to_the_next_valence_band_eV": 0.0}, "ground_state": {"method": "r²SCAN+rVV10", "program": "dft", "energy_above_hull_meV_per_atom": 0, "magnetic_order": "none"}, "run_times": {"this_property": ["r²SCAN+rVV10 single point with band energies, 6 runs (12 atoms, 24 k-points): from 26 s (bands at 34 k-points) to 92 s (bands at 320 k-points) on 16 vCPUs (Intel Xeon), summing to 6.2 min.", "BoltzTraP2, band interpolation and Boltzmann transport (12 atoms, 7 bands, 627 irreducible k-points): 15 s on 4 vCPUs (AMD EPYC).", "Together these used 99 vCPU-minutes."]}}